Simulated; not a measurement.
{"material": "amorphous Si₁₈Se₈₂", "family": "chalcogenide glasses", "design": {"Ge": 0, "As": 0, "Sb": 0, "Si": 18, "Ga": 0, "chalcogens": {"Se": 100}}, "nominal_atomic_percent": {"Si": 18, "Se": 82.0}, "method": "One small cell of this glass, which a learned potential quenched from the melt. r²SCAN-D3 in the DFT code relaxed the atoms without spin, in a cell whose volume the potential had set, and HSE06 was run on the result. A gap lies between a cell's highest filled and lowest empty levels at Γ. The gap without tail states leaves about four orbitals per hundred atoms out of each band. The formation energy is from the elements' crystals, with no correction. The quench is many orders of magnitude faster than any real melt's, and the glass has no hydrogen or pores, so a deposited film may be denser or lighter. This composition may crystallise or unmix when it is really melted. In tests r²SCAN-D3 lowered the potential's resting cells by 20 to 75 meV/atom, so the potential's structures are approximate.", "check_against_measurements": "None of these values has been checked against measurements.", "atoms_in_the_cell": {"Se": 65, "Si": 14}, "shows_crystalline_order": false, "formation_energy_ev_per_atom": -0.166, "r2scan_gap_ev": 1.278, "r2scan_gap_without_tail_states_ev": 1.811, "hse06_gap_ev": 1.897, "hse06_gap_without_tail_states_ev": 2.468, "relaxation": {"converged": true, "steps": 30, "energy_change_ev": -2.701, "largest_force_left_ev_per_angstrom": 0.03}, "structure_from_the_learned_potential": {"cubic_cell_side_angstrom": 13.713, "positions_angstrom": {"Se": [[5.752, 0.367, 9.603], [8.473, 9.757, 7.317], [4.524, 1.245, 2.371], [0.026, 7.213, 3.773], [1.146, 1.272, 0.575], [4.637, 4.808, 3.374], [10.185, 13.088, 5.088], [3.659, 11.714, 0.48], [8.061, 6.781, 5.57], [8.347, 2.332, 3.233], [11.708, 7.452, 10.737], [11.177, 7.408, 0.953], [13.712, 11.312, 7.298], [1.397, 11.129, 0.094], [6.475, 9.341, 12.377], [5.876, 9.766, 4.55], [0.64, 5.308, 0.757], [4.091, 8.213, 4.116], [7.885, 12.114, 2.302], [11.43, 7.259, 6.932], [9.744, 10.109, 10.877], [4.098, 13.44, 12.663], [3.553, 2.02, 6.159], [9.468, 13.272, 8.911], [10.088, 12.365, 1.493], [12.735, 9.207, 0.745], [6.604, 2.272, 4.815], [9.724, 4.105, 6.714], [1.249, 10.216, 11.644], [5.982, 4.375, 7.493], [0.864, 1.403, 11.939], [13.341, 12.672, 3.014], [8.754, 9.618, 12.966], [8.115, 11.929, 4.623], [8.339, 13.512, 12.231], [11.506, 4.352, 2.978], [12.235, 1.788, 5.42], [2.231, 0.145, 6.653], [12.945, 4.659, 12.701], [11.275, 2.478, 7.445], [3.963, 7.186, 0.46], [1.709, 0.599, 8.913], [8.569, 6.606, 9.341], [3.634, 11.241, 9.286], [0.88, 10.778, 3.647], [5.919, 11.747, 9.344], [1.086, 9.338, 6.646], [13.671, 6.143, 11.024], [5.212, 7.962, 7.77], [2.043, 3.692, 6.84], [1.404, 2.935, 8.967], [7.598, 1.228, 6.698], [12.022, 12.631, 11.78], [7.157, 7.421, 1.917], [6.934, 5.704, 12.281], [12.219, 1.267, 11.775], [8.303, 2.967, 10.073], [13.154, 3.813, 4.597], [5.158, 5.918, 10.724], [11.08, 9.74, 4.065], [7.457, 3.45, 1.341], [0.87, 7.986, 8.578], [4.048, 3.482, 13.435], [3.484, 9.734, 11.091], [11.862, 10.571, 8.626]], "Si": [[9.881, 12.401, 10.976], [13.033, 9.236, 3.02], [7.918, 3.203, 7.822], [6.816, 8.574, 6.258], [7.95, 0.7, 10.167], [3.423, 1.392, 0.396], [11.228, 11.918, 3.432], [6.361, 6.235, 8.792], [6.15, 7.405, 13.587], [5.183, 3.329, 1.694], [9.218, 7.6, 7.378], [5.005, 6.89, 2.47], [12.332, 8.339, 8.729], [12.666, 6.111, 2.089]]}}, "structure_relaxed_by_dft": {"cubic_cell_side_angstrom": 13.713, "positions_angstrom": {"Se": [[5.926, 0.596, 9.878], [8.355, 9.824, 7.23], [4.543, 1.315, 2.481], [0.379, 6.89, 3.506], [1.407, 1.242, 0.656], [4.227, 4.842, 3.034], [10.24, 12.72, 5.14], [3.424, 11.53, 0.48], [7.824, 6.835, 5.581], [8.092, 1.893, 3.185], [11.733, 7.68, 10.841], [11.216, 7.496, 1.083], [0.429, 11.085, 7.686], [1.285, 11.468, 13.346], [6.472, 9.927, 12.874], [5.453, 9.79, 4.733], [0.321, 5.081, 0.34], [3.921, 8.052, 4.282], [8.411, 12.374, 2.086], [11.252, 7.087, 7.044], [9.641, 10.174, 10.976], [4.424, 13.197, 12.83], [3.375, 2.347, 6.595], [9.47, 13.214, 8.904], [10.709, 12.047, 1.507], [12.955, 9.085, 0.711], [6.711, 2.794, 4.93], [9.412, 4.188, 6.627], [1.398, 9.802, 11.562], [5.884, 4.502, 7.806], [0.967, 1.656, 12.014], [13.699, 12.417, 3.184], [8.816, 9.948, 13.161], [8.45, 11.445, 4.222], [8.88, 0.042, 12.324], [11.286, 4.393, 2.865], [11.894, 1.915, 5.497], [2.084, 0.38, 6.477], [12.206, 4.483, 12.644], [11.41, 3.179, 7.417], [3.9, 7.595, 0.439], [1.743, 0.538, 8.825], [8.482, 6.821, 9.434], [3.681, 11.469, 8.918], [1.347, 10.495, 3.568], [5.894, 12.052, 8.998], [1.075, 9.144, 6.599], [12.679, 5.44, 10.62], [5.094, 8.059, 7.954], [1.719, 3.832, 7.169], [0.519, 2.511, 8.871], [6.994, 1.369, 6.771], [12.369, 12.575, 11.418], [7.026, 7.515, 2.104], [6.922, 6.054, 12.549], [12.432, 1.243, 11.901], [8.537, 2.999, 10.08], [13.057, 3.153, 3.94], [5.168, 6.146, 10.984], [11.604, 9.481, 4.252], [7.552, 3.63, 1.722], [0.805, 7.711, 8.502], [4.47, 3.181, 13.186], [3.506, 9.85, 10.737], [11.904, 10.486, 8.259]], "Si": [[10.151, 12.429, 10.959], [13.411, 9.009, 2.959], [7.786, 3.23, 7.904], [6.609, 8.623, 6.333], [8.159, 0.767, 10.273], [3.653, 1.23, 0.38], [11.563, 11.644, 3.594], [6.297, 6.412, 8.995], [6.13, 7.844, 0.015], [5.245, 3.313, 1.623], [9.065, 7.616, 7.344], [4.832, 6.963, 2.435], [12.312, 8.255, 8.713], [12.663, 5.956, 1.944]]}}, "run_times": ["a learned potential's quench at 0.5 K/ps in LAMMPS, 4 melts to a run, 4 runs (400 atoms): 5,364 to 5,539 s each on 4 vCPUs (AMD EPYC).", "a learned potential's quench of 6 small cells in LAMMPS (79 atoms): 212 s on 4 vCPUs (AMD EPYC).", "r²SCAN-D3 relaxation, 6 runs (78 to 82 atoms): 201 to 990 s each on 16 vCPUs (AMD EPYC, Intel Xeon).", "r²SCAN-D3 single point, 6 runs (78 to 82 atoms): 7 to 16 s each on 16 vCPUs (AMD EPYC, Intel Xeon).", "HSE06 single point, 6 runs (78 to 82 atoms): 23 to 74 s each on 16 vCPUs (AMD EPYC, Intel Xeon)."]}